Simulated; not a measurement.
{"what": "One He atom of 25 eV hits Si(100)-(2×1), with one H on each dimer atom, along the normal, as an ion from a plasma would", "aimed_at": "point 1 of an evenly scattered sequence", "series": "Other records change one of the energy, the projectile, the angle, the aim and the surface.", "method": "Born–Oppenheimer dynamics on r²SCAN forces from plane-wave PAW DFT in VASP, at a cutoff of 400 eV, with the PAW files Si_GW, H_GW and He_GW, the Γ point, Gaussian smearing of 0.08 eV and no dipole correction. Our script moved the atoms by velocity Verlet, with a varying time step. The slab was relaxed in r²SCAN, to forces of 0.04 eV/Å, and starts at rest, with no thermal or zero-point motion. The He arrives as a neutral atom with 25 eV far from the surface, and stands for an ion that has been neutralised on its way in. The atoms at the slab's back are on weak springs, with friction and a mass of at least 16 daltons, so that they take up the shock as a deep solid would. Atoms over 6.1 Å to the side of the first contact have a weaker friction, which takes up what would have spread sideways, unless the projectile has touched them or they're off their sites. Spin-polarised states are tried as atoms come loose. They're also tried every 70 steps while a bond is broken. If a trial's state is lower, and the atom or group that gains the moment is loose, that gets the difference back as motion, having been pulled back by too high a state. Otherwise the difference is lost. Whatever comes clear of the slab is taken out of the cell, and its energy is corrected for the rest of its way by calculating it and the slab apart. The run ends 60 fs after the last atom had 1 eV or was on its way out, or at a limit of time or steps. It goes on for up to 510 fs after the hardest collision while a halogen, or a projectile heavier than He, is driven in and most of the energy is potential, since it may then rebound. This one first stopped at 113 fs, and was continued in case a displaced atom had been slow only at its turning point. If a bond has changed, an atom other than H is over 2 Å from its place, or the slab has gained or lost an atom, it's then relaxed with its back held, which is a sudden quench.", "surface": "The slab was cut from the bulk crystal, with 7 atomic layers and an H-capped back. The lowest 2 layers and their H are held. This is the flat monohydride, whereas a wafer that was last cleaned in HF is rougher and richer in H. For this impact it was repeated sideways, to 2 times the area and thickened by 2.7 Å of its crystal. The cell is Si₁₄₄H₄₈, over 236 Å², and 13.1 Å thick. Here only 64 atoms count as its back, and the rest are free.", "known_errors": "This is one trajectory, and no yield or mean. The first collision changes smoothly with the aim and the energy, but what leaves and what damage stays can change wholly with a shift of a few tenths of an Å, as a real surface's vibrations would bring. The surface is undamaged, where one under a plasma is soon disordered. The electrons stay in their ground state, so an ion's neutralisation energy and any heating of the electrons are left out. Along the part of its path that lies no more than 1 Å outside the slab, Lindhard and Scharff's formula puts the projectile's loss to them at 1.6 eV (6% of its energy), which is only a rough guide for so slow an atom. The usual cells' sizes and frictions were tested with the learned potential NEP89 and a ZBL repulsion, on 780 impacts of Ar at 25 to 75 eV on 13 surfaces, against cells of about 800 to 1,500 atoms, which for the amorphous ones were wider but no deeper. The projectile's fate was the same in 97%, and the energy that it kept differed by a mean 0.4% of the impact's. Where either cell lost an atom off its top, both lost as many in about 70%. The counts of broken bonds differed by 28% of their mean. This sort of impact hasn't been checked against measurements.", "depths": "Depths count down from the host's top, which is the highest atom of its own elements in the slab at rest, outside any loose molecule, and are negative above that. Bonds are judged by distance.", "first_atoms_near_the_line_of_flight_in_r²SCAN": [{"atom": "Si", "depth_Å": 1.22, "off_the_line_by_Å": 1.92, "bonded_to": "4 Si", "its_shortest_bond_Å": 2.35}, {"atom": "Si", "depth_Å": 2.45, "off_the_line_by_Å": 0.14, "bonded_to": "4 Si", "its_shortest_bond_Å": 2.38}, {"atom": "Si", "depth_Å": 3.84, "off_the_line_by_Å": 1.84, "bonded_to": "4 Si", "its_shortest_bond_Å": 2.37}, {"atom": "Si", "depth_Å": 6.65, "off_the_line_by_Å": 1.81, "bonded_to": "4 Si", "its_shortest_bond_Å": 2.34}], "starting_structure": {"about": "36 atoms at and beneath the first contact, relaxed in r²SCAN. All places are in Cartesian Å, with x and y from the aim, and z from the host's top. The line of flight crosses x = y = 0 at z = 3.39.", "cell": [[10.872, 10.872, 0.0], [-10.872, 10.872, 0.0], [0.0, 0.0, 27.1]], "r²SCAN_gap_on_these_k-points_eV": 1.33, "atoms": ["H 2.71 -0.12 1.39", "H -0.01 -2.83 1.39", "H -0.27 2.87 1.40", "H -2.99 0.15 1.40", "Si -0.65 3.24 0.00", "Si -3.37 0.52 0.00", "Si 4.79 -2.19 0.00", "Si 2.07 -4.91 0.00", "Si 3.08 -0.49 -0.01", "Si 0.37 -3.21 -0.01", "Si -2.35 4.94 -0.01", "Si -5.07 2.23 -0.01", "Si -1.58 1.45 -1.21", "Si 1.14 4.17 -1.21", "Si -4.29 -1.27 -1.21", "Si 3.86 -3.98 -1.21", "Si 1.30 -1.42 -1.22", "Si 4.01 1.30 -1.22", "Si -1.42 -4.14 -1.22", "Si -0.14 0.02 -2.45", "Si 2.58 2.73 -2.45", "Si -2.86 -2.70 -2.45", "Si 2.58 -2.71 -2.71", "Si -2.85 2.73 -2.71", "Si 5.30 0.01 -2.71", "Si -0.14 -5.43 -2.71", "Si 1.22 1.37 -3.84", "Si -1.50 -1.35 -3.84", "Si 3.94 -1.35 -4.03", "Si 1.22 -4.07 -4.03", "Si -1.49 4.09 -4.03", "Si -4.21 1.37 -4.03", "Si 2.55 0.04 -5.29", "Si -0.16 -2.68 -5.29", "Si -0.11 2.70 -5.30", "Si -2.82 -0.02 -5.30"]}, "run_times": ["r²SCAN relaxation in VASP (192 atoms): 1,666 s on 32 vCPUs (AMD EPYC).", "single points of a free atom or molecule in VASP, in several spin states (r²SCAN) (1 atoms): 33 s on 16 vCPUs (AMD EPYC).", "a leg of a r²SCAN trajectory in VASP, 4 runs (193 atoms): 1,802 to 7,280 s each on 32 vCPUs (AMD EPYC, Intel Xeon).", "r²SCAN relaxation in VASP, after an impact (192 atoms): 1,813 s on 32 vCPUs (AMD EPYC).", "single points in VASP (r²SCAN, r²SCAN+rVV10, PBEsol, RPBE), 2 runs (192 to 193 atoms): 317 to 422 s each on 32 vCPUs (AMD EPYC, Intel Xeon).", "single points of a free atom or molecule in VASP, in several spin states (r²SCAN, r²SCAN+rVV10, PBEsol, RPBE) (1 atoms): 79 s on 16 vCPUs (AMD EPYC).", "r²SCAN single point in VASP, with Bader's charges by critic2 (192 atoms): 299 s on 32 vCPUs (Intel Xeon)."]}